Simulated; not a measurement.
{"series": "Thermal ALD on Mo(110) from MoCl4", "what_changes": "the co-reactant", "about": "These values are gathered from the members' own records, and the series may have further members that aren't given here. A pair of members is compared in the methods that have both. The methods disagree on it if two put it in opposite orders, each by more than any stated margin, and it's otherwise too close to tell if one is within that margin. Signs are counted likewise. A percentage is null where the mean size is within the margin. Agreement between methods doesn't show that they're right.", "quantities": [{"quantity": "the lowest temperature at which the film grows, limited or not, in K", "methods_and_checks": ["Our own mean-field simulations of thermal ALD on one face of the film, every 25 °C from 50 to 650 °C, with rate constants from plane-wave DFT: rev-vdW-DF2's structures and vibrations, and each functional's single points. Doses are 10 Pa of the precursor for 2 s and 100 Pa of each co-reactant for 10 s. optB88-vdW is close kin to rev-vdW-DF2, and RPBE has no dispersion, which can give a molecule a false barrier to landing. The model has only the film's own surface and buries free carbon only where a quantity says so, so it can miss the decomposition that ends a real window. It assumes that by-products never return, so that an uphill cycle can run, that a dose of Si or B limits itself, and that just one layer of a compound film can react in a cycle, and mixes freely. It also assumes that H and a co-reactant's own species don't crowd the precursor's, though in DFT's layers they do. Many windows rest on that, so a note gives rev-vdW-DF2's value with shared crowding where it differs. Each cycle has its own list of steps, whose choice can change a carbon-bearing precursor's growth hundreds of times, and decide whether there is any. A full layer can jam, since a step's products need their whole size in it, which can give a false lack of growth. Growth can be very sensitive to those sizes: making one residue 7% smaller cut one cycle's a hundredfold, and giving fragments that differ only in H their own sizes, in place of one, moved some onsets by over 200 K, in several functionals alike. Growth counts as the film's where it's near its composition, the precursor doesn't go on depositing with its residues, and no one foreign solid stays favoured, with over one atom a nm² of its foreign elements on the face, through all the doses (in unlimited growth, the precursor's) of the last cycle, or of most of the last ones where they swing. One usually is after some dose, so a real film may be impure. Growth doesn't count as self-limited where a longer dose of the precursor, or of a co-reactant with Al or Zn, was found to raise the deposit steeply, to several layers. All four functionals put every checked deposition from a halide, a carbonyl or RuO4 too far uphill, by about half of its enthalpy's mean size, so a lack of growth, or etching, may be false even where they agree. This model missed our pass mark against published processes (70% of each outcome right, and temperatures within 50 K, better than guessing their median and 75% in order). So did an earlier version, whose cases guided its changes. It ran at its own doses, on flat faces, and is fitted to no case, but wasn't built blind to any. Growth counted, self-limited or not, at any temperature that the paper tried, unless one foreign solid stayed favoured. The figures are rev-vdW-DF2's. Its new cases are too few for a pass. Of 6 processes that grew the metal, it grew it in 3, but all of those are just old cases with one more dose. In 6 that grew an oxide or a nitride, it grew no metal, but nothing else either. For 7 precursors, its temperatures of decomposition were a mean 219 K from the published ones (42% of the absolute temperature; +162 K with its sign), or 120 K (23%; +40 K) if their carbon can become graphite, against 85 K for guessing their median. Many of the published ones are only upper bounds, and one is disputed. On the old cases, which are no test of the changes, it grew the metal in 19 of the 24 that did (RPBE in 4, and rev-vdW-DF2 in 2 if every adsorbate crowds every other), and wrongly in 3 of the 11 that didn't. It was off by 78 K (16%; +58 K) in 18 lowest reported temperatures of growth, against 47 K for guessing, and by 267 K (50%; +255 K) in 8 of decomposition, or 126 K (24%; +37 K) with graphite, against 86 K. Temperatures outside 50 to 650 °C count as those ends, and without graphite 9 of the 15 precursors didn't decompose below 650 °C. Most of the processes that grew the metal burn the ligands of Ru, Rh or Ir, and none confirms the model's growth from a chloride, or of a silicide or an aluminide. The model also missed our pass mark on published processes for Co, Cu, Ni, Pt, W and four nitrides, with no silicide or aluminide among them. They were listed beforehand, but the model was then changed after runs on closely related cycles, and a few weren't calculated. In rev-vdW-DF2 it grew the metal in 13 of 15 that did (7 if every adsorbate crowds every other, and 4 in RPBE), though two of those were only a Cu precursor's own decomposition. The count stayed at 13 until more of nitrogen's steps were added, which made it 14, but that came after these results had been seen, so the gain is no test. It grew the metal in just 2 of 12 more that had been set aside as poorer tests. It grew a conducting nitride in 2 of 10 that did, and only from 450 °C. Of 28 that gave an oxide, another nitride or nothing, it wrongly grew the conductor in 11 (4 with that crowding), and nothing in 14. With O₂ or O₃ as the only co-reactant, all 12 processes of Co, Cu, Ni and W really gave oxides, but it gave the metal in 7. It was off by a mean 122 K (23% of the absolute temperature; +89 K with its sign) in 11 lowest reported temperatures of growth, most of all on the nitrides, against 79 K for guessing their median. In 11 temperatures of decomposition, many only bounds and none on Cu or Ni, it was off by 264 K (51%; +264 K), or 135 K (26%; +84 K) with graphite, against 66 K. Those figures count as 650 °C the 2 that didn't grow below that, and the 7 that didn't decompose (1 with graphite)."], "members": [{"member": "(CH3)2NNH2", "note": "None up to 923 K in rev-vdW-DF2, r²SCAN+rVV10, optB88-vdW and RPBE. Up to 400 °C the film is etched as MoCl3 in only some functionals (375 to 400 °C in RPBE), so that may be their error. At 375 °C that gas's vapour pressure is about 1e-4 Pa in rev-vdW-DF2, 1e-5 Pa in r²SCAN+rVV10, 1e-5 Pa in optB88-vdW and 1e8 Pa in RPBE."}, {"member": "(CH3)3CNH2", "note": "None up to 923 K in rev-vdW-DF2, r²SCAN+rVV10, optB88-vdW and RPBE. Up to 400 °C the film is etched as MoCl3 in only some functionals (375 to 400 °C in RPBE), so that may be their error. At 375 °C that gas's vapour pressure is about 1e-4 Pa in rev-vdW-DF2, 1e-5 Pa in r²SCAN+rVV10, 1e-5 Pa in optB88-vdW and 1e8 Pa in RPBE."}, {"member": "Al(CH3)3", "note": "None up to 923 K in rev-vdW-DF2, r²SCAN+rVV10, optB88-vdW and RPBE."}, {"member": "AlH3(N(CH3)3)", "note": "None up to 923 K in rev-vdW-DF2 and r²SCAN+rVV10. Perhaps lower in optB88-vdW and RPBE. With shared crowding, 498 K. The cycles already deposit from 323 K in rev-vdW-DF2 (solid AlN) and 348 K in r²SCAN+rVV10 (solid Mo2C), and only the favouring of that solid keeps this from counting. How much of it would form wasn't calculated. AlCl3 leaves as fast as its vapour pressure in the model allows at 50 °C in optB88-vdW. That rate is an upper bound, and the pressure can be several powers of ten off, so any etching, onset or end of growth there is unsure. At 50 °C in rev-vdW-DF2; 50 °C in optB88-vdW the cycles don't settle, but swing, and their mean is given. Such swings need the model's uniform layer, and may not be real.", "optB88-vdW": 323.0, "RPBE": 323.0}, {"member": "B2H6", "note": "With shared crowding, 623 K. The cycles already deposit from 373 K in rev-vdW-DF2 (solid MoB2), 423 K in r²SCAN+rVV10 (solid MoB), 373 K in optB88-vdW (solid MoB2) and 348 K in RPBE (solid MoB), and only the favouring of that solid keeps this from counting. How much of it would form wasn't calculated. At 350 °C rev-vdW-DF2 favours solid B after B2H6, by 2.55 eV an atom. The model keeps such atoms on top, for another dose to remove, so a real film may be less pure, or that solid. MoCl3 leaves as fast as its vapour pressure in the model allows at 350 °C in rev-vdW-DF2; 350 to 400 °C in r²SCAN+rVV10; 375 °C in optB88-vdW. That rate is an upper bound, and the pressure can be several powers of ten off, so any etching, onset or end of growth there is unsure.", "rev-vdW-DF2": 573.0, "r²SCAN+rVV10": 648.0, "optB88-vdW": 548.0, "RPBE": 448.0}, {"member": "CH3CH(CH3)OH", "note": "None up to 923 K in rev-vdW-DF2, r²SCAN+rVV10, optB88-vdW and RPBE. Up to 400 °C the film is etched as MoCl3 in only some functionals (375 to 400 °C in RPBE), so that may be their error. At 375 °C that gas's vapour pressure is about 1e-4 Pa in rev-vdW-DF2, 1e-5 Pa in r²SCAN+rVV10, 1e-5 Pa in optB88-vdW and 1e8 Pa in RPBE."}, {"member": "CH3CH2I and then H2", "note": "None up to 923 K in RPBE. With shared crowding, 723 K. The cycles already deposit from 623 K in RPBE (solid Mo2C), and only the favouring of that solid keeps this from counting. How much of it would form wasn't calculated. MoCl3 leaves as fast as its vapour pressure in the model allows at 350 °C in rev-vdW-DF2; 350 to 400 °C in r²SCAN+rVV10; 375 °C in optB88-vdW. That rate is an upper bound, and the pressure can be several powers of ten off, so any etching, onset or end of growth there is unsure.", "rev-vdW-DF2": 648.0, "r²SCAN+rVV10": 698.0, "optB88-vdW": 648.0}, {"member": "CH3CH2OH", "note": "None up to 923 K in rev-vdW-DF2, r²SCAN+rVV10, optB88-vdW and RPBE. Up to 400 °C the film is etched as MoCl3 in only some functionals (375 to 400 °C in RPBE), so that may be their error. At 375 °C that gas's vapour pressure is about 1e-4 Pa in rev-vdW-DF2, 1e-5 Pa in r²SCAN+rVV10, 1e-5 Pa in optB88-vdW and 1e8 Pa in RPBE."}, {"member": "CH3OH", "note": "None up to 923 K in rev-vdW-DF2, r²SCAN+rVV10, optB88-vdW and RPBE. The cycles already deposit from 848 K in rev-vdW-DF2 (solid C) and 873 K in optB88-vdW (solid C), and only the favouring of that solid keeps this from counting. How much of it would form wasn't calculated. Up to 400 °C the film is etched as MoCl3 in only some functionals (375 to 400 °C in RPBE), so that may be their error. At 375 °C that gas's vapour pressure is about 1e-4 Pa in rev-vdW-DF2, 1e-5 Pa in r²SCAN+rVV10, 1e-5 Pa in optB88-vdW and 1e8 Pa in RPBE."}, {"member": "H2", "note": "With shared crowding, 723 K. MoCl3 leaves as fast as its vapour pressure in the model allows at 350 to 400 °C in r²SCAN+rVV10; 375 °C in optB88-vdW. That rate is an upper bound, and the pressure can be several powers of ten off, so any etching, onset or end of growth there is unsure. Up to 400 °C the film is etched as MoCl3 in only some functionals (400 °C in RPBE), so that may be their error. At 400 °C that gas's vapour pressure is about 1e-3 Pa in rev-vdW-DF2, 1e-4 Pa in r²SCAN+rVV10, 1e-4 Pa in optB88-vdW and 1e8 Pa in RPBE.", "rev-vdW-DF2": 648.0, "r²SCAN+rVV10": 698.0, "optB88-vdW": 648.0, "RPBE": 623.0}, {"member": "H2O", "note": "None up to 923 K in rev-vdW-DF2, r²SCAN+rVV10, optB88-vdW and RPBE. Up to 400 °C the film is etched as MoOCl3 in only some functionals (350 to 375 °C in RPBE), so that may be their error. Up to 400 °C the film is etched as MoCl3 in only some functionals (400 °C in RPBE), so that may be their error. At 400 °C that gas's vapour pressure is about 1e-3 Pa in rev-vdW-DF2, 1e-4 Pa in r²SCAN+rVV10, 1e-4 Pa in optB88-vdW and 1e8 Pa in RPBE. Near or below the simulated amounts of O*, DFT's layers rebuild the face or react, so their saturation is unsure, and a real face may go on reacting."}, {"member": "HCHO", "note": "None up to 923 K in r²SCAN+rVV10, optB88-vdW and RPBE. With shared crowding, none. At 525 °C rev-vdW-DF2 favours solid MoCl2 after MoCl4, by 0.07 eV an atom; and C after HCHO, by 0.76 eV an atom. The model keeps such atoms on top, for another dose to remove, so a real film may be less pure, or that solid. Near or below the simulated amounts of O*, DFT's layers rebuild the face or react, so their saturation is unsure, and a real face may go on reacting.", "rev-vdW-DF2": 798.0}, {"member": "HCOOH", "note": "None up to 923 K in rev-vdW-DF2, r²SCAN+rVV10, optB88-vdW and RPBE. At 325 to 375 °C in RPBE the cycles don't settle, but swing, and their mean is given. Such swings need the model's uniform layer, and may not be real. Up to 400 °C the film is etched as MoO2Cl2 in only some functionals (350 to 400 °C in RPBE), so that may be their error."}, {"member": "HI and then H2", "note": "The cycles already deposit from 423 K in r²SCAN+rVV10 (solid MoI2) and 398 K in optB88-vdW (solid MoI2), and only the favouring of that solid keeps this from counting. How much of it would form wasn't calculated. MoCl3 leaves as fast as its vapour pressure in the model allows at 350 °C in rev-vdW-DF2; 350 to 400 °C in r²SCAN+rVV10; 375 °C in optB88-vdW. That rate is an upper bound, and the pressure can be several powers of ten off, so any etching, onset or end of growth there is unsure. Up to 400 °C the film is etched as MoCl3 in only some functionals (400 °C in RPBE), so that may be their error. At 400 °C that gas's vapour pressure is about 1e-3 Pa in rev-vdW-DF2, 1e-4 Pa in r²SCAN+rVV10, 1e-4 Pa in optB88-vdW and 1e8 Pa in RPBE.", "rev-vdW-DF2": 398.0, "r²SCAN+rVV10": 473.0, "optB88-vdW": 448.0, "RPBE": 498.0}, {"member": "N2H4", "note": "None up to 923 K in r²SCAN+rVV10, optB88-vdW and RPBE. With shared crowding, none. At 525 °C rev-vdW-DF2 favours solid MoCl2 after MoCl4, by 0.05 eV an atom; and MoN after N2H4, by 0.21 eV an atom. The model keeps such atoms on top, for another dose to remove, so a real film may be less pure, or that solid. Up to 400 °C the film is etched as MoCl3 in only some functionals (375 to 400 °C in RPBE), so that may be their error. At 375 °C that gas's vapour pressure is about 1e-4 Pa in rev-vdW-DF2, 1e-5 Pa in r²SCAN+rVV10, 1e-5 Pa in optB88-vdW and 1e8 Pa in RPBE. Near or below the simulated amounts of NH* and N*, DFT's layers rebuild the face or react, so their saturation is unsure, and a real face may go on reacting.", "rev-vdW-DF2": 798.0}, {"member": "NH3", "note": "None up to 923 K in r²SCAN+rVV10, optB88-vdW and RPBE. With shared crowding, none. At 550 °C rev-vdW-DF2 favours solid MoCl2 after MoCl4, by 0.05 eV an atom; and Mo2N after NH3, by 0.10 eV an atom. The model keeps such atoms on top, for another dose to remove, so a real film may be less pure, or that solid. Up to 400 °C the film is etched as MoCl3 in only some functionals (375 to 400 °C in RPBE), so that may be their error. At 375 °C that gas's vapour pressure is about 1e-4 Pa in rev-vdW-DF2, 1e-5 Pa in r²SCAN+rVV10, 1e-5 Pa in optB88-vdW and 1e8 Pa in RPBE.", "rev-vdW-DF2": 823.0}, {"member": "NH3 and then H2", "note": "The cycles already deposit from 648 K in rev-vdW-DF2 (solid MoN), 698 K in r²SCAN+rVV10 (solid MoN) and 648 K in optB88-vdW (solid MoN), and only the favouring of that solid keeps this from counting. How much of it would form wasn't calculated. MoCl3 leaves as fast as its vapour pressure in the model allows at 350 to 400 °C in r²SCAN+rVV10; 375 °C in optB88-vdW. That rate is an upper bound, and the pressure can be several powers of ten off, so any etching, onset or end of growth there is unsure. Up to 400 °C the film is etched as MoCl3 in only some functionals (400 °C in RPBE), so that may be their error. At 400 °C that gas's vapour pressure is about 1e-3 Pa in rev-vdW-DF2, 1e-4 Pa in r²SCAN+rVV10, 1e-4 Pa in optB88-vdW and 1e8 Pa in RPBE.", "rev-vdW-DF2": 723.0, "r²SCAN+rVV10": 748.0, "optB88-vdW": 723.0, "RPBE": 623.0}, {"member": "O2", "note": "None up to 923 K in rev-vdW-DF2, r²SCAN+rVV10, optB88-vdW and RPBE. Near or below the simulated amounts of O*, DFT's layers rebuild the face or react, so their saturation is unsure, and a real face may go on reacting."}, {"member": "O2 and then CH3OH", "note": "None up to 923 K in rev-vdW-DF2, r²SCAN+rVV10, optB88-vdW and RPBE. Near or below the simulated amounts of O*, DFT's layers rebuild the face or react, so their saturation is unsure, and a real face may go on reacting."}, {"member": "O2 and then H2", "note": "None up to 923 K in rev-vdW-DF2, r²SCAN+rVV10, optB88-vdW and RPBE. Up to 400 °C the film is etched as MoOCl3 in only some functionals (400 °C in RPBE), so that may be their error. Near or below the simulated amounts of O*, DFT's layers rebuild the face or react, so their saturation is unsure, and a real face may go on reacting."}, {"member": "O2 and then NH3", "note": "None up to 923 K in rev-vdW-DF2, r²SCAN+rVV10, optB88-vdW and RPBE. Near or below the simulated amounts of O*, DFT's layers rebuild the face or react, so their saturation is unsure, and a real face may go on reacting."}, {"member": "Si2H6", "note": "With shared crowding, none. The cycles already deposit from 423 K in rev-vdW-DF2 (solid MoSi2), 448 K in r²SCAN+rVV10 (solid MoSi2), 398 K in optB88-vdW (solid MoSi2) and 323 K in RPBE (solid Mo5Si3), and only the favouring of that solid keeps this from counting. How much of it would form wasn't calculated. At 400 °C rev-vdW-DF2 favours solid MoSi2 after Si2H6, by 0.58 eV an atom. The model keeps such atoms on top, for another dose to remove, so a real film may be less pure, or that solid. MoCl3 leaves as fast as its vapour pressure in the model allows at 350 °C in rev-vdW-DF2; 350 to 400 °C in r²SCAN+rVV10; 375 to 400 °C in optB88-vdW. That rate is an upper bound, and the pressure can be several powers of ten off, so any etching, onset or end of growth there is unsure.", "rev-vdW-DF2": 673.0, "r²SCAN+rVV10": 773.0, "optB88-vdW": 623.0, "RPBE": 598.0}, {"member": "SiH(CH3)3", "note": "None up to 923 K in rev-vdW-DF2, r²SCAN+rVV10, optB88-vdW and RPBE. Near or below the simulated amounts of C*, DFT's layers rebuild the face or react, so their saturation is unsure, and a real face may go on reacting."}, {"member": "SiH4", "note": "With shared crowding, none. The cycles already deposit from 398 K in rev-vdW-DF2 (solid MoSi2), 323 K in r²SCAN+rVV10 (solid Si), 373 K in optB88-vdW (solid MoSi2) and 323 K in RPBE (solid MoSi2), and only the favouring of that solid keeps this from counting. How much of it would form wasn't calculated. At 400 °C rev-vdW-DF2 favours solid Si after SiH4, by 2.79 eV an atom. The model keeps such atoms on top, for another dose to remove, so a real film may be less pure, or that solid. MoCl3 leaves as fast as its vapour pressure in the model allows at 350 °C in rev-vdW-DF2; 350 to 400 °C in r²SCAN+rVV10; 375 to 400 °C in optB88-vdW. That rate is an upper bound, and the pressure can be several powers of ten off, so any etching, onset or end of growth there is unsure. At 150 to 175 °C in RPBE the cycles don't settle, but swing, and their mean is given. Such swings need the model's uniform layer, and may not be real.", "rev-vdW-DF2": 673.0, "r²SCAN+rVV10": 773.0, "optB88-vdW": 623.0, "RPBE": 598.0}, {"member": "Zn(C2H5)2", "note": "None up to 923 K in rev-vdW-DF2, r²SCAN+rVV10, optB88-vdW and RPBE. The cycles already deposit from 323 K in RPBE (solid Mo2C), and only the favouring of that solid keeps this from counting. How much of it would form wasn't calculated. Zn leaves as fast as its vapour pressure in the model allows at 200 °C in r²SCAN+rVV10. That rate is an upper bound, and the pressure can be several powers of ten off, so any etching, onset or end of growth there is unsure."}, {"member": "chd", "note": "None up to 923 K in rev-vdW-DF2, r²SCAN+rVV10, optB88-vdW and RPBE. Up to 400 °C the film is etched as MoCl3 in only some functionals (375 to 400 °C in RPBE), so that may be their error. At 375 °C that gas's vapour pressure is about 1e-4 Pa in rev-vdW-DF2, 1e-5 Pa in r²SCAN+rVV10, 1e-5 Pa in optB88-vdW and 1e8 Pa in RPBE."}], "agreement": {"margin": 25.0, "all methods but RPBE": {"on_each_member's_sign": {"agree": 7, "disagree": 0}, "on_each_pair's_order": {"agree": 13, "disagree": 0, "too_close_to_tell": 8}}, "all methods": {"on_each_member's_sign": {"agree": 8, "disagree": 0}, "on_each_pair's_order": {"agree": 17, "disagree": 1, "too_close_to_tell": 9}}, "optB88-vdW against rev-vdW-DF2": {"on_each_member's_sign": {"agree": 7, "disagree": 0}, "on_each_pair's_order": {"agree": 15, "disagree": 0, "too_close_to_tell": 6}, "mean_difference": -10.7, "mean_absolute_difference_as_percent_of_the_mean_size": 4.0, "mean_absolute_difference_in_changes_between_members_as_percent_of_their_mean_size": 35.4}, "r²SCAN+rVV10 against rev-vdW-DF2": {"on_each_member's_sign": {"agree": 7, "disagree": 0}, "on_each_pair's_order": {"agree": 13, "disagree": 0, "too_close_to_tell": 8}, "mean_difference": 67.9, "mean_absolute_difference_as_percent_of_the_mean_size": 11.0, "mean_absolute_difference_in_changes_between_members_as_percent_of_their_mean_size": 29.2}, "RPBE against rev-vdW-DF2": {"on_each_member's_sign": {"agree": 6, "disagree": 0}, "on_each_pair's_order": {"agree": 8, "disagree": 1, "too_close_to_tell": 6}, "mean_difference": -50.0, "mean_absolute_difference_as_percent_of_the_mean_size": 13.6, "mean_absolute_difference_in_changes_between_members_as_percent_of_their_mean_size": 69.2}}}, {"quantity": "the width of the film's window of self-limited growth up to 400 °C, in K (25 for each temperature in it)", "methods_and_checks": ["Our own mean-field simulations of thermal ALD on one face of the film, every 25 °C from 50 to 650 °C, with rate constants from plane-wave DFT: rev-vdW-DF2's structures and vibrations, and each functional's single points. Doses are 10 Pa of the precursor for 2 s and 100 Pa of each co-reactant for 10 s. optB88-vdW is close kin to rev-vdW-DF2, and RPBE has no dispersion, which can give a molecule a false barrier to landing. The model has only the film's own surface and buries free carbon only where a quantity says so, so it can miss the decomposition that ends a real window. It assumes that by-products never return, so that an uphill cycle can run, that a dose of Si or B limits itself, and that just one layer of a compound film can react in a cycle, and mixes freely. It also assumes that H and a co-reactant's own species don't crowd the precursor's, though in DFT's layers they do. Many windows rest on that, so a note gives rev-vdW-DF2's value with shared crowding where it differs. Each cycle has its own list of steps, whose choice can change a carbon-bearing precursor's growth hundreds of times, and decide whether there is any. A full layer can jam, since a step's products need their whole size in it, which can give a false lack of growth. Growth can be very sensitive to those sizes: making one residue 7% smaller cut one cycle's a hundredfold, and giving fragments that differ only in H their own sizes, in place of one, moved some onsets by over 200 K, in several functionals alike. Growth counts as the film's where it's near its composition, the precursor doesn't go on depositing with its residues, and no one foreign solid stays favoured, with over one atom a nm² of its foreign elements on the face, through all the doses (in unlimited growth, the precursor's) of the last cycle, or of most of the last ones where they swing. One usually is after some dose, so a real film may be impure. Growth doesn't count as self-limited where a longer dose of the precursor, or of a co-reactant with Al or Zn, was found to raise the deposit steeply, to several layers. All four functionals put every checked deposition from a halide, a carbonyl or RuO4 too far uphill, by about half of its enthalpy's mean size, so a lack of growth, or etching, may be false even where they agree. This model missed our pass mark against published processes (70% of each outcome right, and temperatures within 50 K, better than guessing their median and 75% in order). So did an earlier version, whose cases guided its changes. It ran at its own doses, on flat faces, and is fitted to no case, but wasn't built blind to any. Growth counted, self-limited or not, at any temperature that the paper tried, unless one foreign solid stayed favoured. The figures are rev-vdW-DF2's. Its new cases are too few for a pass. Of 6 processes that grew the metal, it grew it in 3, but all of those are just old cases with one more dose. In 6 that grew an oxide or a nitride, it grew no metal, but nothing else either. For 7 precursors, its temperatures of decomposition were a mean 219 K from the published ones (42% of the absolute temperature; +162 K with its sign), or 120 K (23%; +40 K) if their carbon can become graphite, against 85 K for guessing their median. Many of the published ones are only upper bounds, and one is disputed. On the old cases, which are no test of the changes, it grew the metal in 19 of the 24 that did (RPBE in 4, and rev-vdW-DF2 in 2 if every adsorbate crowds every other), and wrongly in 3 of the 11 that didn't. It was off by 78 K (16%; +58 K) in 18 lowest reported temperatures of growth, against 47 K for guessing, and by 267 K (50%; +255 K) in 8 of decomposition, or 126 K (24%; +37 K) with graphite, against 86 K. Temperatures outside 50 to 650 °C count as those ends, and without graphite 9 of the 15 precursors didn't decompose below 650 °C. Most of the processes that grew the metal burn the ligands of Ru, Rh or Ir, and none confirms the model's growth from a chloride, or of a silicide or an aluminide. The model also missed our pass mark on published processes for Co, Cu, Ni, Pt, W and four nitrides, with no silicide or aluminide among them. They were listed beforehand, but the model was then changed after runs on closely related cycles, and a few weren't calculated. In rev-vdW-DF2 it grew the metal in 13 of 15 that did (7 if every adsorbate crowds every other, and 4 in RPBE), though two of those were only a Cu precursor's own decomposition. The count stayed at 13 until more of nitrogen's steps were added, which made it 14, but that came after these results had been seen, so the gain is no test. It grew the metal in just 2 of 12 more that had been set aside as poorer tests. It grew a conducting nitride in 2 of 10 that did, and only from 450 °C. Of 28 that gave an oxide, another nitride or nothing, it wrongly grew the conductor in 11 (4 with that crowding), and nothing in 14. With O₂ or O₃ as the only co-reactant, all 12 processes of Co, Cu, Ni and W really gave oxides, but it gave the metal in 7. It was off by a mean 122 K (23% of the absolute temperature; +89 K with its sign) in 11 lowest reported temperatures of growth, most of all on the nitrides, against 79 K for guessing their median. In 11 temperatures of decomposition, many only bounds and none on Cu or Ni, it was off by 264 K (51%; +264 K), or 135 K (26%; +84 K) with graphite, against 66 K. Those figures count as 650 °C the 2 that didn't grow below that, and the 7 that didn't decompose (1 with graphite)."], "members": [{"member": "(CH3)2NNH2", "note": "Up to 400 °C the film is etched as MoCl3 in only some functionals (375 to 400 °C in RPBE), so that may be their error. At 375 °C that gas's vapour pressure is about 1e-4 Pa in rev-vdW-DF2, 1e-5 Pa in r²SCAN+rVV10, 1e-5 Pa in optB88-vdW and 1e8 Pa in RPBE.", "rev-vdW-DF2": 0.0, "r²SCAN+rVV10": 0.0, "optB88-vdW": 0.0, "RPBE": 0.0}, {"member": "(CH3)3CNH2", "note": "Up to 400 °C the film is etched as MoCl3 in only some functionals (375 to 400 °C in RPBE), so that may be their error. At 375 °C that gas's vapour pressure is about 1e-4 Pa in rev-vdW-DF2, 1e-5 Pa in r²SCAN+rVV10, 1e-5 Pa in optB88-vdW and 1e8 Pa in RPBE.", "rev-vdW-DF2": 0.0, "r²SCAN+rVV10": 0.0, "optB88-vdW": 0.0, "RPBE": 0.0}, {"member": "Al(CH3)3", "rev-vdW-DF2": 0.0, "r²SCAN+rVV10": 0.0, "optB88-vdW": 0.0, "RPBE": 0.0}, {"member": "AlH3(N(CH3)3)", "note": "With shared crowding, 200 K. AlCl3 leaves as fast as its vapour pressure in the model allows at 50 °C in optB88-vdW. That rate is an upper bound, and the pressure can be several powers of ten off, so any etching, onset or end of growth there is unsure. At 50 °C in rev-vdW-DF2; 50 °C in optB88-vdW the cycles don't settle, but swing, and their mean is given. Such swings need the model's uniform layer, and may not be real.", "rev-vdW-DF2": 0.0, "r²SCAN+rVV10": 0.0, "optB88-vdW": 0.0, "RPBE": 0.0}, {"member": "B2H6", "note": "With shared crowding, 25 K. At 350 °C rev-vdW-DF2 favours solid B after B2H6, by 2.55 eV an atom. The model keeps such atoms on top, for another dose to remove, so a real film may be less pure, or that solid. MoCl3 leaves as fast as its vapour pressure in the model allows at 350 °C in rev-vdW-DF2; 350 to 400 °C in r²SCAN+rVV10; 375 °C in optB88-vdW. That rate is an upper bound, and the pressure can be several powers of ten off, so any etching, onset or end of growth there is unsure.", "rev-vdW-DF2": 125.0, "r²SCAN+rVV10": 50.0, "optB88-vdW": 150.0, "RPBE": 250.0}, {"member": "CH3CH(CH3)OH", "note": "Up to 400 °C the film is etched as MoCl3 in only some functionals (375 to 400 °C in RPBE), so that may be their error. At 375 °C that gas's vapour pressure is about 1e-4 Pa in rev-vdW-DF2, 1e-5 Pa in r²SCAN+rVV10, 1e-5 Pa in optB88-vdW and 1e8 Pa in RPBE.", "rev-vdW-DF2": 0.0, "r²SCAN+rVV10": 0.0, "optB88-vdW": 0.0, "RPBE": 0.0}, {"member": "CH3CH2I and then H2", "note": "With shared crowding, 0 K. MoCl3 leaves as fast as its vapour pressure in the model allows at 350 °C in rev-vdW-DF2; 350 to 400 °C in r²SCAN+rVV10; 375 °C in optB88-vdW. That rate is an upper bound, and the pressure can be several powers of ten off, so any etching, onset or end of growth there is unsure.", "rev-vdW-DF2": 50.0, "r²SCAN+rVV10": 0.0, "optB88-vdW": 50.0, "RPBE": 0.0}, {"member": "CH3CH2OH", "note": "Up to 400 °C the film is etched as MoCl3 in only some functionals (375 to 400 °C in RPBE), so that may be their error. At 375 °C that gas's vapour pressure is about 1e-4 Pa in rev-vdW-DF2, 1e-5 Pa in r²SCAN+rVV10, 1e-5 Pa in optB88-vdW and 1e8 Pa in RPBE.", "rev-vdW-DF2": 0.0, "r²SCAN+rVV10": 0.0, "optB88-vdW": 0.0, "RPBE": 0.0}, {"member": "CH3OH", "note": "Up to 400 °C the film is etched as MoCl3 in only some functionals (375 to 400 °C in RPBE), so that may be their error. At 375 °C that gas's vapour pressure is about 1e-4 Pa in rev-vdW-DF2, 1e-5 Pa in r²SCAN+rVV10, 1e-5 Pa in optB88-vdW and 1e8 Pa in RPBE.", "rev-vdW-DF2": 0.0, "r²SCAN+rVV10": 0.0, "optB88-vdW": 0.0, "RPBE": 0.0}, {"member": "H2", "note": "With shared crowding, 0 K. MoCl3 leaves as fast as its vapour pressure in the model allows at 350 to 400 °C in r²SCAN+rVV10; 375 °C in optB88-vdW. That rate is an upper bound, and the pressure can be several powers of ten off, so any etching, onset or end of growth there is unsure. Up to 400 °C the film is etched as MoCl3 in only some functionals (400 °C in RPBE), so that may be their error. At 400 °C that gas's vapour pressure is about 1e-3 Pa in rev-vdW-DF2, 1e-4 Pa in r²SCAN+rVV10, 1e-4 Pa in optB88-vdW and 1e8 Pa in RPBE.", "rev-vdW-DF2": 50.0, "r²SCAN+rVV10": 0.0, "optB88-vdW": 50.0, "RPBE": 25.0}, {"member": "H2O", "note": "Up to 400 °C the film is etched as MoOCl3 in only some functionals (350 to 375 °C in RPBE), so that may be their error. Up to 400 °C the film is etched as MoCl3 in only some functionals (400 °C in RPBE), so that may be their error. At 400 °C that gas's vapour pressure is about 1e-3 Pa in rev-vdW-DF2, 1e-4 Pa in r²SCAN+rVV10, 1e-4 Pa in optB88-vdW and 1e8 Pa in RPBE. Near or below the simulated amounts of O*, DFT's layers rebuild the face or react, so their saturation is unsure, and a real face may go on reacting.", "rev-vdW-DF2": 0.0, "r²SCAN+rVV10": 0.0, "optB88-vdW": 0.0, "RPBE": 0.0}, {"member": "HCHO", "note": "Near or below the simulated amounts of O*, DFT's layers rebuild the face or react, so their saturation is unsure, and a real face may go on reacting.", "rev-vdW-DF2": 0.0, "r²SCAN+rVV10": 0.0, "optB88-vdW": 0.0, "RPBE": 0.0}, {"member": "HCOOH", "note": "At 325 to 375 °C in RPBE the cycles don't settle, but swing, and their mean is given. Such swings need the model's uniform layer, and may not be real. Up to 400 °C the film is etched as MoO2Cl2 in only some functionals (350 to 400 °C in RPBE), so that may be their error.", "rev-vdW-DF2": 0.0, "r²SCAN+rVV10": 0.0, "optB88-vdW": 0.0, "RPBE": 0.0}, {"member": "HI and then H2", "note": "MoCl3 leaves as fast as its vapour pressure in the model allows at 350 °C in rev-vdW-DF2; 350 to 400 °C in r²SCAN+rVV10; 375 °C in optB88-vdW. That rate is an upper bound, and the pressure can be several powers of ten off, so any etching, onset or end of growth there is unsure. Up to 400 °C the film is etched as MoCl3 in only some functionals (400 °C in RPBE), so that may be their error. At 400 °C that gas's vapour pressure is about 1e-3 Pa in rev-vdW-DF2, 1e-4 Pa in r²SCAN+rVV10, 1e-4 Pa in optB88-vdW and 1e8 Pa in RPBE.", "rev-vdW-DF2": 300.0, "r²SCAN+rVV10": 225.0, "optB88-vdW": 250.0, "RPBE": 150.0}, {"member": "N2H4", "note": "Up to 400 °C the film is etched as MoCl3 in only some functionals (375 to 400 °C in RPBE), so that may be their error. At 375 °C that gas's vapour pressure is about 1e-4 Pa in rev-vdW-DF2, 1e-5 Pa in r²SCAN+rVV10, 1e-5 Pa in optB88-vdW and 1e8 Pa in RPBE. Near or below the simulated amounts of NH* and N*, DFT's layers rebuild the face or react, so their saturation is unsure, and a real face may go on reacting.", "rev-vdW-DF2": 0.0, "r²SCAN+rVV10": 0.0, "optB88-vdW": 0.0, "RPBE": 0.0}, {"member": "NH3", "note": "Up to 400 °C the film is etched as MoCl3 in only some functionals (375 to 400 °C in RPBE), so that may be their error. At 375 °C that gas's vapour pressure is about 1e-4 Pa in rev-vdW-DF2, 1e-5 Pa in r²SCAN+rVV10, 1e-5 Pa in optB88-vdW and 1e8 Pa in RPBE.", "rev-vdW-DF2": 0.0, "r²SCAN+rVV10": 0.0, "optB88-vdW": 0.0, "RPBE": 0.0}, {"member": "NH3 and then H2", "note": "MoCl3 leaves as fast as its vapour pressure in the model allows at 350 to 400 °C in r²SCAN+rVV10; 375 °C in optB88-vdW. That rate is an upper bound, and the pressure can be several powers of ten off, so any etching, onset or end of growth there is unsure. Up to 400 °C the film is etched as MoCl3 in only some functionals (400 °C in RPBE), so that may be their error. At 400 °C that gas's vapour pressure is about 1e-3 Pa in rev-vdW-DF2, 1e-4 Pa in r²SCAN+rVV10, 1e-4 Pa in optB88-vdW and 1e8 Pa in RPBE.", "rev-vdW-DF2": 0.0, "r²SCAN+rVV10": 0.0, "optB88-vdW": 0.0, "RPBE": 25.0}, {"member": "O2", "note": "Near or below the simulated amounts of O*, DFT's layers rebuild the face or react, so their saturation is unsure, and a real face may go on reacting.", "rev-vdW-DF2": 0.0, "r²SCAN+rVV10": 0.0, "optB88-vdW": 0.0, "RPBE": 0.0}, {"member": "O2 and then CH3OH", "note": "Near or below the simulated amounts of O*, DFT's layers rebuild the face or react, so their saturation is unsure, and a real face may go on reacting.", "rev-vdW-DF2": 0.0, "r²SCAN+rVV10": 0.0, "optB88-vdW": 0.0, "RPBE": 0.0}, {"member": "O2 and then H2", "note": "Up to 400 °C the film is etched as MoOCl3 in only some functionals (400 °C in RPBE), so that may be their error. Near or below the simulated amounts of O*, DFT's layers rebuild the face or react, so their saturation is unsure, and a real face may go on reacting.", "rev-vdW-DF2": 0.0, "r²SCAN+rVV10": 0.0, "optB88-vdW": 0.0, "RPBE": 0.0}, {"member": "O2 and then NH3", "note": "Near or below the simulated amounts of O*, DFT's layers rebuild the face or react, so their saturation is unsure, and a real face may go on reacting.", "rev-vdW-DF2": 0.0, "r²SCAN+rVV10": 0.0, "optB88-vdW": 0.0, "RPBE": 0.0}, {"member": "Si2H6", "note": "With shared crowding, 0 K. At 400 °C rev-vdW-DF2 favours solid MoSi2 after Si2H6, by 0.58 eV an atom. The model keeps such atoms on top, for another dose to remove, so a real film may be less pure, or that solid. MoCl3 leaves as fast as its vapour pressure in the model allows at 350 °C in rev-vdW-DF2; 350 to 400 °C in r²SCAN+rVV10; 375 to 400 °C in optB88-vdW. That rate is an upper bound, and the pressure can be several powers of ten off, so any etching, onset or end of growth there is unsure.", "rev-vdW-DF2": 25.0, "r²SCAN+rVV10": 0.0, "optB88-vdW": 75.0, "RPBE": 100.0}, {"member": "SiH(CH3)3", "note": "Near or below the simulated amounts of C*, DFT's layers rebuild the face or react, so their saturation is unsure, and a real face may go on reacting.", "rev-vdW-DF2": 0.0, "r²SCAN+rVV10": 0.0, "optB88-vdW": 0.0, "RPBE": 0.0}, {"member": "SiH4", "note": "With shared crowding, 0 K. At 400 °C rev-vdW-DF2 favours solid Si after SiH4, by 2.79 eV an atom. The model keeps such atoms on top, for another dose to remove, so a real film may be less pure, or that solid. MoCl3 leaves as fast as its vapour pressure in the model allows at 350 °C in rev-vdW-DF2; 350 to 400 °C in r²SCAN+rVV10; 375 to 400 °C in optB88-vdW. That rate is an upper bound, and the pressure can be several powers of ten off, so any etching, onset or end of growth there is unsure. At 150 to 175 °C in RPBE the cycles don't settle, but swing, and their mean is given. Such swings need the model's uniform layer, and may not be real.", "rev-vdW-DF2": 25.0, "r²SCAN+rVV10": 0.0, "optB88-vdW": 75.0, "RPBE": 100.0}, {"member": "Zn(C2H5)2", "note": "Zn leaves as fast as its vapour pressure in the model allows at 200 °C in r²SCAN+rVV10. That rate is an upper bound, and the pressure can be several powers of ten off, so any etching, onset or end of growth there is unsure.", "rev-vdW-DF2": 0.0, "r²SCAN+rVV10": 0.0, "optB88-vdW": 0.0, "RPBE": 0.0}, {"member": "chd", "note": "Up to 400 °C the film is etched as MoCl3 in only some functionals (375 to 400 °C in RPBE), so that may be their error. At 375 °C that gas's vapour pressure is about 1e-4 Pa in rev-vdW-DF2, 1e-5 Pa in r²SCAN+rVV10, 1e-5 Pa in optB88-vdW and 1e8 Pa in RPBE.", "rev-vdW-DF2": 0.0, "r²SCAN+rVV10": 0.0, "optB88-vdW": 0.0, "RPBE": 0.0}], "agreement": {"margin": 25.0, "all methods but RPBE": {"on_each_member's_sign": {"agree": 2, "disagree": 0, "too_close_to_tell": 24}, "on_each_pair's_order": {"agree": 49, "disagree": 0, "too_close_to_tell": 276}}, "all methods": {"on_each_member's_sign": {"agree": 2, "disagree": 0, "too_close_to_tell": 24}, "on_each_pair's_order": {"agree": 48, "disagree": 1, "too_close_to_tell": 276}}, "r²SCAN+rVV10 against rev-vdW-DF2": {"on_each_member's_sign": {"agree": 2, "disagree": 0, "too_close_to_tell": 24}, "on_each_pair's_order": {"agree": 49, "disagree": 0, "too_close_to_tell": 276}, "mean_difference": -11.5, "mean_absolute_difference_as_percent_of_the_mean_size": null, "mean_absolute_difference_in_changes_between_members_as_percent_of_their_mean_size": 48.6}, "optB88-vdW against rev-vdW-DF2": {"on_each_member's_sign": {"agree": 4, "disagree": 0, "too_close_to_tell": 22}, "on_each_pair's_order": {"agree": 89, "disagree": 0, "too_close_to_tell": 236}, "mean_difference": 2.88, "mean_absolute_difference_as_percent_of_the_mean_size": null, "mean_absolute_difference_in_changes_between_members_as_percent_of_their_mean_size": 31.7}, "RPBE against rev-vdW-DF2": {"on_each_member's_sign": {"agree": 2, "disagree": 0, "too_close_to_tell": 24}, "on_each_pair's_order": {"agree": 48, "disagree": 1, "too_close_to_tell": 276}, "mean_difference": 2.88, "mean_absolute_difference_as_percent_of_the_mean_size": null, "mean_absolute_difference_in_changes_between_members_as_percent_of_their_mean_size": 93.5}}}]}